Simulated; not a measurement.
{"formula": "Ga4AlSb5", "space_group": "R3m", "property": "lattice thermal conductivity", "of": {"temperature_K": 600}, "method": {"name": "the phonons' Boltzmann equation with three-phonon, four-phonon and isotope scattering, and wave-like tunnelling between branches, on forces from r²SCAN+rVV10", "program": "The DFT code, phono3py 4.13 and FourPhonon 1.3, with our own scripts for the force constants", "known_error": "In our test of r²SCAN near 300 K on 44 crystals that are bonded in three dimensions, it lay typically 13% above single crystals' measured values and 50% above polycrystals', and one in ten was off by a factor of 2."}, "notes": ["Ga and Al are ordered here on sites with like surroundings, over which a real sample may mix them at random. The conductivity is the ordered model's. Scattering by disorder is left out, so the disordered alloy's may be several times lower, above all where it mixes unlike masses.", "The conductivity is a mean over directions, for the perfect lattice as it is at 0 K, whether or not that survives to this temperature.", "The force constants were fitted to the forces in 142 randomly displaced supercells, with Born charges found by perturbation theory with r²SCAN.", "The strongest bonds set the cubic forces' share, which says little of a loosely held atom.", "The carriers' medians are weighted by the heat that each mode carries, and that of the free path needn't be the product of the other two. These medians follow whichever modes still carry the heat, so more scattering can raise them.", "Branches are counted from the lowest at each wavevector.", "The phonons' mesh has 867 wavevectors, and a listed mode's share of the heat is that of all its equivalent wavevectors together. The modes nearest Γ also stand for the longer waves that the mesh misses, so their shares, and those of the lowest frequencies, depend on the mesh. The four-phonon rates are sampled at random, so the lifetime and share of a mode that is scattered mostly that way can be far off.", "Tunnelling between branches is in the conductivity, and is left out of the shares of the heat and of the medians.", "The grains' walls are taken to scatter every phonon. The values by axis within one grain have the bulk crystal's tunnelling.", "An element's sites are numbered in the order in which the structure lists them.", "Wavevectors q are in the reciprocal axes of the conventional cell.", "The values leave out spin–orbit coupling.", "The remaining notes are on the crystal's structure and ground state.", "Without spin–orbit coupling, a narrow gap in r²SCAN+rVV10 of a compound of Sb, Te, Hg or Tl can be too wide as well as too narrow.", "With spin–orbit coupling a gap in r²SCAN+rVV10 is usually too narrow, so it needn't be nearer the real one than the gap without."], "structure": {"cell": {"a": 4.325, "c": 52.961}, "sites": [["Ga", "3a", 0, 0, 0], ["Ga", "3a", 0, 0, 0.2004], ["Ga", "3a", 0, 0, 0.3998], ["Ga", "3a", 0, 0, 0.6002], ["Al", "3a", 0, 0, 0.8], ["Sb", "3a", 0, 0, 0.0499], ["Sb", "3a", 0, 0, 0.2503], ["Sb", "3a", 0, 0, 0.4498], ["Sb", "3a", 0, 0, 0.6501], ["Sb", "3a", 0, 0, 0.8504]], "relaxed_in": "r²SCAN+rVV10", "starting_structure": "a guess, made by putting other elements into another crystal's structure, and relaxing or resizing it with learned potentials"}, "values": {"conductivity_W_per_m_K": 13, "conductivity_by_axis_W_per_m_K": {"a": 14, "b": 14, "c": 11}, "isotopically_pure_conductivity_W_per_m_K": 13, "conductivity_in_100_nm_grains_W_per_m_K": 5.4, "conductivity_by_axis_within_one_100_nm_grain_W_per_m_K": {"a": 6.2, "b": 6.2, "c": 3.9}, "frequency_below_which_heat_is_carried_in_100_nm_grains_cm-1": {"50%": 56, "90%": 109}, "percent_of_heat_by_the_lowest_three_branches_in_100_nm_grains": 37, "lattice_thermal_diffusivity_mm2_per_s": 9.1, "isochoric_heat_capacity_MJ_per_m3_K": 1.43, "heat_carriers": {"median_free_path_nm": 270, "median_speed_km_per_s": 2.2, "median_lifetime_ps": 130, "percent_of_heat_capacity_that_carries_half_the_heat": 0.97}, "frequency_below_which_heat_is_carried_cm-1": {"50%": 37, "90%": 82}, "percent_of_heat_by_frequency_cm-1": {"0 to 20": 9, "20 to 40": 47, "40 to 60": 23, "60 to 80": 10, "80 to 100": 4, "100 to 120": 3, "over 120": 3}, "percent_of_heat_by_branch": {"1": 20, "2": 22, "3": 15, "4": 8, "5": 11, "6": 3, "7 to 30": 22}, "modes_that_carry_the_most_heat": [{"branch": 3, "at": "q = (1/17, 0, 0)", "equivalent_wavevectors": 6, "frequency_cm-1": 24, "speed_km_per_s": 4.5, "lifetime_ps": 190, "percent_of_heat": 4.7}, {"branch": 5, "at": "q = (0, 1/17, 1)", "equivalent_wavevectors": 6, "frequency_cm-1": 36, "speed_km_per_s": 4.1, "lifetime_ps": 180, "percent_of_heat": 4.0}, {"branch": 5, "at": "q = (0, 0, 1)", "equivalent_wavevectors": 2, "frequency_cm-1": 29, "speed_km_per_s": 4.5, "lifetime_ps": 260, "percent_of_heat": 3.3}, {"branch": 1, "at": "q = (1/17, 0, 0)", "equivalent_wavevectors": 6, "frequency_cm-1": 12, "speed_km_per_s": 2.4, "lifetime_ps": 420, "percent_of_heat": 2.9}, {"branch": 2, "at": "q = (1/17, 0, 0)", "equivalent_wavevectors": 6, "frequency_cm-1": 13, "speed_km_per_s": 2.5, "lifetime_ps": 320, "percent_of_heat": 2.5}, {"branch": 3, "at": "q = (1/17, 1/17, 0)", "equivalent_wavevectors": 6, "frequency_cm-1": 39, "speed_km_per_s": 4.0, "lifetime_ps": 140, "percent_of_heat": 2.2}, {"branch": 2, "at": "q = (2/17, 1/17, 0)", "equivalent_wavevectors": 12, "frequency_cm-1": 36, "speed_km_per_s": 2.6, "lifetime_ps": 170, "percent_of_heat": 2.1}, {"branch": 2, "at": "q = (1/17, 1/17, 1)", "equivalent_wavevectors": 12, "frequency_cm-1": 27, "speed_km_per_s": 2.5, "lifetime_ps": 150, "percent_of_heat": 1.9}], "heat_capacity_weighted_anharmonic_linewidth_percent_of_frequency": 1.2, "cubic_forces_at_classical_thermal_displacements_percent_of_harmonic": 24, "four_phonon_percent_of_heat_carrying_phonons_scattering": 32, "tunnelling_percent_of_conductivity": 1}, "ground_state": {"method": "r²SCAN+rVV10", "program": "dft", "energy_above_hull_meV_per_atom": 1, "magnetic_order": "none"}, "notes_on_the_results": {"notes": ["The conductivity would be 61% higher without four-phonon scattering, and 1% higher in the relaxation-time approximation.", "Our own correction for the longest sound waves, which phono3py's mesh samples poorly, gives 12% of the conductivity.", "By the fitted force constants, the lowest optical mode at Γ is 34 cm⁻¹, moving the atoms mostly perpendicular to c, with 63% of its kinetic energy on Sb (25% on Sb1 and 20% on Sb5) and 37% on Ga (15% on Ga3 and 13% on Ga2); and the lowest mode of the waves that double the cell, at q = (0, 0, 3/2), is 20 cm⁻¹, moving the atoms mostly perpendicular to c, with 64% of its kinetic energy on Sb (25% on Sb4 and 20% on Sb1) and 35% on Ga (15% on Ga1 and 11% on Ga3). Under 40 cm⁻¹ the fit can be off by tens of cm⁻¹, and can hide a weak instability.", "A separate calculation of its harmonic spectrum, by frozen waves, found no imaginary mode at its own wavevectors."]}, "run_times": {"this_property": ["Drawing of randomly displaced supercells: 1 s on 4 vCPUs (Intel Xeon).", "r²SCAN+rVV10 single point, 146 runs: from 8 s (30 atoms, 8 k-points) to 52 s (50 atoms, 24 k-points) on 16 vCPUs, summing to 34 min.", "r²SCAN DFPT permittivity and Born charges with their ground state (10 atoms, 169 k-points, further k-points of its own for the field's response): 2.5 min on 16 vCPUs (AMD EPYC).", "phono3py and FourPhonon, phonon Boltzmann transport with three-phonon scattering and randomly sampled four-phonon processes, after a fit of force constants to given forces (10 atoms, 867 three-phonon q-points): 2.7 min on 16 vCPUs (Intel Xeon).", "Together these used 10 vCPU-hours."]}}